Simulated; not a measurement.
{"property": "local vibrational modes of a defect", "host": "silicon", "formula": "Si", "defect": "S on a site of Si paired with an interstitial F", "symbol": "S_Si–F_i", "charge": "0", "space_group_of_the_host": "Fd-3m", "series": ["Local modes of an interstitial F paired with another defect, in silicon", "Local modes of S_Si–F_i in silicon, by charge", "Local modes of S_Si–F_i(0) across hosts"], "method": "Every value is calculated by DFT, and not measured, in the plane-wave PAW program VASP 6.6.1, and is in the meta-GGA r²SCAN unless it's under another method's name. The cell has 216 sites, on the lattice of r²SCAN in our DFT code, with one mean-value k-point, a cutoff of 500 eV and the PAW files F_GW_new, S_GW and Si. Each run began with a rough one in PBEsol. The form and spin that it starts from were the lowest at this charge in HSE06, in a search of many sites, shapes and spins in our DFT code, on an earlier build, in which this charge is stable for some Fermi levels. That leaves out states whose carrier spreads into the host's bands. Such a search misses a lower form in about 4% of cases. r²SCAN relaxed that start, and moved each light atom (F#1 and S#2) by ±0.02 Å along three axes. The other force constants began as the perfect supercell's in r²SCAN, with guessed springs for new bonds. Those that a local mode needs were then calculated, by further moves along it, until at least 95% of it lay along calculated moves. That analysis is by our own code. To compare methods, r²SCAN, the screened hybrid HSE06 and the GGAs PBEsol and RPBE were each set to relax the defect in a cell of 64 sites with one k-point, and to move it there along the highest of those modes, up to three (only the highest of a degenerate set), allowing for a small change in their shape. All keep that one lattice. Each method's own would change its values. There is no dispersion term, spin–orbit coupling, temperature or zero-point expansion of the lattice.", "lab_check": "For modes of heavier atoms, r²SCAN passed a check against 45 measured lines in semiconductors, with none in an oxide. It found no mode for one. Its harmonic values of the rest were 2.0% off on average and 9% at worst, and its changes between defects in one host were 8% off, with the right sign in 269 of the 270 that were over 3%. HSE06 was about 2% off, and PBEsol and RPBE 3 to 4% too low. Over both H and heavier atoms, 45 isotope shifts were 4.6% off. Most of the measured lines were read in abstracts, reviews and tables, and no mode in a gap of the host's bands was among them.", "known_error": "In four defects in silicon, a 2×2×2 k-mesh changed the local modes in this cell by at most 1.3%. But it changed the two of H beside Pt by 6% and 25%, and H beside Ag didn't converge on it, so a defect with a deep level and a soft bond can be much further off. Harder PAW files at 950 eV changed 115 defects' modes by 0.5% on average and 7% at most. Moving every atom changed three defects' by at most 0.2%. A mode near a band's edge can count as local in one cell and not in another, and one can be missed if it's weakly localised, above all in a gap, or if it lies mostly on a displaced neighbour. Under 1,000 cm⁻¹ HSE06's values, which come from its forces, are now and then rough. ", "definitions": "A local mode here lies outside the perfect crystal's phonon bands (over 1% above their top, or in a gap and 2.5% clear of them), and has at least 30% of its kinetic energy on the light atoms and their neighbours. The defect's other atoms may have modes of their own, which are given apart, and only where they were calculated and lie over 2% above the bands. The point group is that of the atoms within about 3 Å of the defect, to 0.05 Å. Modes that it makes degenerate are given as one, at their mean, since the cell's shape and its k-points can split them, and can lower the point group too. Wavenumbers are harmonic unless they're called anharmonic, and are for each element's commonest isotope. Whether a mode shows in infrared absorption or Raman scattering isn't calculated. A light atom's force constants and own wavenumbers are with every other atom held, along its three principal axes, and aren't lines of a spectrum. Its quartiles are those of the wavenumbers among which its kinetic energy along that axis is shared once all atoms move. Inside the host's bands these are rough, since they rest mostly on the perfect crystal's force constants, and are no sharp lines. A small v is a vacancy.", "notes": ["In the search this charge was stable over less than 0.15 eV of Fermi levels in HSE06, so it may not occur in equilibrium.", "In r²SCAN an empty level lies only 0.19 eV above a filled one of the same spin, which can soften its modes too much."], "structure_in_r²SCAN": {"shape": "One F lies between the sites, with 1 Si at 1.62 Å. One S lies between the sites, with 3 Si at 2.30 to 2.32 Å and 1 F at 2.47 Å. A 4-fold site of Si is empty, 1.28 Å from the F and 1.21 Å from the S. Those two atoms are 2.47 Å apart.", "point_group": "C1, but within 0.15 Å of Cs", "atoms_Å": {"F#1": "0.000 0.000 0.000", "S#2": "1.292 1.731 -1.195", "Si#3": "-1.004 -0.676 1.076", "Si#4": "2.084 2.485 0.833", "Si#5": "-0.737 2.483 -1.992", "Si#6": "2.075 -0.304 -1.987"}, "largest_force_left_eV/Å": 0.005}, "electrons_in_r²SCAN": {"net_spin_μB": 1, "least_gap_within_one_spin_at_the_k_point_eV": 0.19, "energies_of_other_net_spins_above_it_unrelaxed_with_64_sites_and_one_k_point_eV": {"3 μB": 1.38}}, "top_of_the_host's_phonon_bands_in_r²SCAN": "519 cm⁻¹, from the force constants of a perfect cell of 216 sites.", "local_modes": [{"r²SCAN_wavenumber_cm⁻¹": 824, "degeneracy": 1, "lies": "59% above the host's phonon bands", "motion": "It mainly stretches Si#3–F#1.", "shares_of_its_kinetic_energy": {"F#1": 0.64, "Si#3": 0.36}, "moves_for_a_longest_of_1": {"F#1": "0.61 0.46 -0.64", "S#2": "-0.03 -0.04 0.03", "Si#3": "-0.39 -0.25 0.42"}, "changes_of_bonds_with_those_moves": {"F#1–Si#3": 1.62, "F#1–S#2": -1.01}, "direction_of_F#1's_move": "8° from a ⟨111⟩ direction", "isotopes_in_r²SCAN": [{"change": "³⁰Si in place of ²⁸Si at Si#3", "wavenumber_cm⁻¹": 814, "shift_cm⁻¹": -9.9}], "by_method_with_64_sites_and_one_k_point_cm⁻¹": {"r²SCAN": 801, "HSE06": 810, "PBEsol": 749, "RPBE": 757}, "methods'_range_as_%_of_their_mean": 7.9}], "light_atoms_in_r²SCAN": [{"atom": "F#1", "neighbours_Å": {"Si#3": 1.62}, "principal_axes": [{"axis": "-0.61 -0.48 0.63", "force_constant_eV/Å²": 31.8, "own_wavenumber_cm⁻¹": 675, "quartiles_cm⁻¹": [310, 820, 820]}, {"axis": "0.01 0.79 0.61", "force_constant_eV/Å²": 1.13, "own_wavenumber_cm⁻¹": 127, "quartiles_cm⁻¹": [40, 40, 140]}, {"axis": "-0.79 0.38 -0.48", "force_constant_eV/Å²": 0.85, "own_wavenumber_cm⁻¹": 111, "quartiles_cm⁻¹": [20, 20, 120]}]}, {"atom": "S#2", "neighbours_Å": {"Si#4": 2.304, "Si#5": 2.307, "Si#6": 2.32, "F#1": 2.469}, "principal_axes": [{"axis": "0.26 0.95 0.18", "force_constant_eV/Å²": 8.85, "own_wavenumber_cm⁻¹": 274, "quartiles_cm⁻¹": [190, 290, 320]}, {"axis": "0.69 -0.31 0.66", "force_constant_eV/Å²": 8.4, "own_wavenumber_cm⁻¹": 267, "quartiles_cm⁻¹": [180, 290, 310]}, {"axis": "0.68 -0.05 -0.73", "force_constant_eV/Å²": 7.31, "own_wavenumber_cm⁻¹": 249, "quartiles_cm⁻¹": [170, 260, 290]}]}], "bonds_by_method_with_64_sites_and_one_k_point_Å": {"F#1–Si#3": {"r²SCAN": 1.628, "HSE06": 1.624, "PBEsol": 1.648, "RPBE": 1.65}, "mean from S#2 to Si#4, Si#5 and Si#6": {"r²SCAN": 2.309, "HSE06": 2.307, "PBEsol": 2.313, "RPBE": 2.32}}, "host_crystal": {"primitive_cell_Å": ["0.0000 2.7221 -2.7221", "-2.7221 -2.7221 0.0000", "0.0000 2.7221 2.7221"], "supercell_matrices": {"216 sites": [[-3, -6, -3], [-3, 0, 3], [-3, 0, -3]], "64 sites": [[-2, -4, -2], [-2, 0, 2], [-2, 0, -2]]}}, "run_times": ["r²SCAN relaxation, force constants and local modes, in VASP, in the main cell (217 atoms): 10,215 s on 32 vCPUs (AMD EPYC).", "r²SCAN relaxation and displacements, in VASP, in the small cell (65 atoms): 1,335 s on 16 vCPUs (Intel Xeon).", "HSE06 relaxation and displacements, in VASP, in the small cell (65 atoms): 1,292 s on 32 vCPUs (Intel Xeon).", "PBEsol relaxation and displacements, in VASP, in the small cell (65 atoms): 667 s on 16 vCPUs (AMD EPYC).", "RPBE relaxation and displacements, in VASP, in the small cell (65 atoms): 372 s on 16 vCPUs (AMD EPYC).", "r²SCAN single point at another spin, in VASP, in the small cell (65 atoms): 112 s on 16 vCPUs (AMD EPYC)."]}